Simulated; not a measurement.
{"formula": "K2Au2Se3", "space_group": "C2/c", "property": "orbital make-up of the electronic states", "method": {"name": "r²SCAN+rVV10, with Löwdin's projections of the states", "program": "our DFT code", "known_error": "In our tests on 61 crystals, our DFT code and VASP agreed within 0.05 eV on a centre and 1 point on a share nine times in ten, but another choice of orbitals often changes a share by 10 to 60% of itself, and typically moves a centre by 0.1 eV, or by 0.3 for an early metal's d and 0.7 for a metal's p."}, "notes": ["Our DFT code projects the states on free atoms' orbitals, made orthogonal by Löwdin's method, and our own script averages over energy, so counts and shares are approximate.", "A shell's centre is the mean energy of the middle 80% of its filled states, over all its element's atoms, and its marks are the means around their 10% and 90% points. Its count includes its share of the bonds, so a formally empty shell has one too.", "Energies are from the valence-band top, and states are counted down to −12 eV, or −17 for K 3p and Se 4p. A shell may have gaps between its marks, so its centre is a mean and needn't be a level. Weight in a distant band can pull a mark far out, and the centre too.", "The shares of the highest filled and the lowest empty state are means over any states that are degenerate with them. Those within 0.3 eV can differ, since a flatter band nearby can outweigh that state.", "The rest of the states lies in shells that aren't named, such as most elements' outer s, or in no orbital, as between the atoms. Most metals' empty p shells aren't projected on, so their neighbours' counts and shares take in part of that weight.", "These states are calculated without spin–orbit coupling, which would split Au 5d and Se 4p.", "The remaining notes are on the crystal's structure and ground state.", "The gap in r²SCAN+rVV10 is typically 20 to 30% too narrow, by our tests."], "structure": {"cell": {"a": 9.466, "b": 12.434, "c": 6.88, "beta": 91.79}, "sites": [["K", "8f", 0.2507, 0.1122, 0.3615], ["Au", "8f", 0.074, 0.2165, 0.9623], ["Se", "4e", 0, 0.929, 0.25], ["Se", "8f", 0.1192, 0.3643, 0.1855]], "relaxed_in": "r²SCAN+rVV10", "starting_structure": "a guess, made by putting other elements into another crystal's structure, and relaxing or resizing it with learned potentials"}, "values": {"filled_shells": {"K 3p": {"electrons_per_atom": 6.0, "centre_eV": -13.6, "lower_mark_eV": -13.7, "upper_mark_eV": -13.5}, "Au 5d": {"electrons_per_atom": 9.6, "centre_eV": -3.2, "lower_mark_eV": -4.7, "upper_mark_eV": -1.8}, "Se 4p": {"electrons_per_atom": 4.6, "centre_eV": -2.28, "lower_mark_eV": -5.1, "upper_mark_eV": -0.3}}, "shares_within_0.3_eV_of_the_valence_band_top_percent": {"Se 4p": 80, "Au 5d": 13, "the rest": 7}, "shares_within_0.3_eV_of_the_conduction_band_bottom_percent": {"Se 4p": 68, "Au 5d": 6, "the rest": 26}, "shares_of_the_highest_filled_state_percent": {"Se 4p": 80, "Au 5d": 10, "the rest": 10}, "shares_of_the_lowest_empty_state_percent": {"Se 4p": 69, "Au 5d": 6, "the rest": 26}}, "ground_state": {"method": "r²SCAN+rVV10", "program": "our DFT code", "energy_above_hull_meV_per_atom": 51, "magnetic_order": "none"}, "notes_on_the_results": {"notes": ["The highest energy at which K 3p holds most of the states is −13.39 eV, and the next band begins 0.70 eV above that."]}, "run_times": {"this_property": ["Our DFT code, r²SCAN+rVV10 single point with density of states (14 atoms, 4×4×4 k-mesh, 8×8×8 k-mesh for the density of states): 66 s on 16 vCPUs (Intel Xeon)."]}}